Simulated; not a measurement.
{"material": "P4/nmm BaHI(001) on Pbca ZnAs(100)", "family": "junctions of semiconductors and insulators", "design": {"substrate": "ZnAs", "film": "BaHI", "fit": 1}, "method": "One abrupt interface between two stoichiometric slabs in vacuum, at 0 K, with the film strained to the substrate. Indices are on the axes of each space group's standard setting. Each crystal was relaxed beforehand in r²SCAN+rVV10 in VASP. The learned potential PET-MAD ranked its faces and endings, and with D3 chose the arrangement, and but for magnetic metals and some other magnets set the film's thinning and inner displacements and each slab's far face, which DFT holds as they are. r²SCAN+rVV10 in our DFT code (PAW, 480 eV, dipole correction) relaxed up to 6 Å on each side of the interface, and the same atoms of each slab alone, for up to three pairs of endings. The values are those of the pair with the highest work of separation less the cost of its two cuts, which is the potential's less what the bare slabs gain in DFT. Band edges are those of the unstrained bulk crystals in HSE06, plus any spin–orbit shift, lined up by the atoms' potentials in each slab's middle, and followed to the interface along any field there. The spin–orbit shifts of ZnAs and BaHI are from r²SCAN in VASP.", "check_against_measurements": {"summary": "The valence offsets were compared with published measurements on 103 pairs, whatever face was measured, and the conduction offsets on 40, many of them derived from measured gaps. They were 0.91 and 0.93 eV off (root mean square). Half of the valence offsets were within 0.38 eV, but 19 missed by over 1 eV, and the worst by 3.9 eV. Sorted afterwards, those with a face that is said to be made neutral by a partly filled plane, or with a warning of a field, did no better than predicting no change, and those with a gap of over 6 eV were about 1.2 eV off. The work and the dipole are unchecked. About a fifth of the library was added after this comparison: most of its magnets, ordered alloys and semimetals, every crystal of over 24 atoms, and those with Pr, Nd or a noble gas.", "properties": {"valence offset": {"bar": "missed, with a mean error in a change of 0.92 eV, against a bar of 0.35 and 1.76 for predicting no change", "least_change_taken_as_resolved": "0.95 eV"}, "conduction offset": {"bar": "missed, with a mean error in a change of 0.70 eV, against a bar of 0.35 and 1.42 for predicting no change", "least_change_taken_as_resolved": "0.95 eV"}}}, "warnings": ["Nothing tests how far the two crystals would react in time, or whether this interface could be grown. Other faces, endings or oxygen contents can give very different values."], "caution": "Some of these results are doubtful; see the notes after them.", "substrate": {"formula": "ZnAs", "space_group": "Pbca", "lattice_lengths_A": [5.661, 7.215, 7.531], "face": "(100)", "cells_in_the_ending": 1, "outer_planes_before_relaxing": "As₂, Zn₂ at 0.6 Å, Zn₂ at 1.0 Å, As₂ at 1.6 Å", "on_the_relaxed_bare_face": "each element's outermost atom lies at a depth of 0.0 Å for As and 1.1 Å for Zn", "hse06_gap_eV": 0.91, "r2scan_rvv10_gap_without_spin_orbit_coupling_eV": 0.78, "spin_orbit_coupling_included": true, "bare_ionisation_energy_eV": 5.2, "bare_electron_affinity_eV": 4.29}, "film": {"formula": "BaHI", "space_group": "P4/nmm", "lattice_lengths_A": [4.715, 4.715, 7.7], "face": "(001)", "cells_in_the_ending": 1, "outer_planes_before_relaxing": "I, Ba at 1.3 Å, H₂ at 2.6 Å", "on_the_relaxed_bare_face": "each element's outermost atom lies at a depth of 0.0 Å for I, 1.4 Å for Ba and 2.8 Å for H", "note": "The lattice lengths are the unstrained crystal's, and the bare levels the strained film's.", "hse06_gap_eV": 3.49, "r2scan_rvv10_gap_without_spin_orbit_coupling_eV": 3.06, "spin_orbit_coupling_included": true, "bare_ionisation_energy_eV": 6.13, "bare_electron_affinity_eV": 2.64}, "fit": "5 cells of BaHI(001) on 2 of ZnAs(100), with [2-10] along [011], in 108.7 Å² and 218 atoms; the film is strained by +1.0% and −3.2% in the plane and +1.7% along its normal", "values": {"valence_offset_eV": -1.0, "conduction_offset_eV": 1.58, "work_of_separation_J_per_m2": 0.18, "shortest_distance_across_A": 3.32, "interface_dipole_eV": -0.06, "alignment": "straddling (type I), with the lower conduction edge in ZnAs and the higher valence edge in ZnAs"}, "standard_errors": {}, "definitions": {"valence_offset_eV": "The film's valence edge less the substrate's.", "conduction_offset_eV": "The film's conduction edge less the substrate's.", "work_of_separation_J_per_m2": "The energy to part the interface into two relaxed slabs, with the film still strained.", "shortest_distance_across_A": "The shortest distance between an atom of the substrate and one of the film.", "interface_dipole_eV": "How far joining raises the film's levels against the substrate's, from where a common vacuum level puts them."}, "search": ["the learned potential PET-MAD, with D3's dispersion, relaxed 32 placings, and has a work of separation of 0.19 J/m² for this one", "ZnAs ends, before relaxing and in one cell of its face, in As₂, Zn₂ at 0.6 Å, Zn₂ at 1.0 Å, As₂ at 1.6 Å", "BaHI ends, before relaxing and in one cell of its face, in I, Ba at 1.3 Å, H₂ at 2.6 Å"], "other_endings": [], "bonding": "shortest distance across 3.32 Å (I–As, the film's atom first); contacts within 1.17 times their covalent radii and 0.7 Å of both atoms' shortest: none", "structure": {"cell_A": [[7.215, 7.531, 0.0], [-7.215, 7.531, 0.0], [0.0, 0.0, 60.48]], "symbols": "As As Zn Zn Zn Zn As As As As Zn Zn Zn Zn As As As As Zn Zn Zn Zn As As As As Zn Zn Zn Zn As As As As Zn Zn Zn Zn As As As As Zn Zn Zn Zn As As As As Zn Zn Zn Zn As As As As Zn Zn Zn Zn As As As As Zn Zn Zn Zn As As As As Zn Zn Zn Zn As As As As Zn Zn Zn Zn As As As As Zn Zn Zn Zn As As As As Zn Zn Zn Zn As As As As Zn Zn Zn Zn As As As As Zn Zn Zn Zn As As As As Zn Zn Zn Zn As As I Ba H H Ba I I Ba H H Ba I I Ba H H Ba I I Ba H H Ba I I Ba H H Ba I I Ba H H Ba I I Ba H H Ba I I Ba H H Ba I I Ba H H Ba I I Ba H H Ba I I Ba H H Ba I I Ba H H Ba I I Ba H H Ba I I Ba H H Ba I I Ba H H Ba I", "substrate_atoms": 128, "positions_from_the_learned_potential_A": [[4.18, 4.56, 7.45], [-0.57, 8.33, 7.45], [0.92, 2.31, 8.55], [2.69, 6.08, 8.54], [-1.1, 12.46, 8.85], [-2.5, 8.69, 8.86], [-4.06, 10.62, 9.12], [0.46, 6.85, 9.12], [4.13, 6.82, 10.51], [-0.52, 10.59, 10.51], [0.83, 0.99, 11.13], [2.78, 4.75, 11.13], [-0.83, 14.05, 11.46], [-2.77, 10.29, 11.46], [-4.14, 8.31, 12.1], [0.54, 4.55, 12.1], [4.14, 4.53, 13.34], [-0.53, 8.3, 13.34], [0.84, 2.76, 13.89], [2.77, 6.53, 13.89], [-0.84, 12.3, 14.33], [-2.77, 8.54, 14.33], [-4.14, 10.53, 14.89], [0.53, 6.77, 14.89], [4.14, 6.77, 16.17], [-0.53, 10.53, 16.17], [0.84, 1.0, 16.72], [2.77, 4.77, 16.72], [-0.84, 14.06, 17.16], [-2.77, 10.29, 17.16], [-4.14, 8.3, 17.72], [0.53, 4.53, 17.72], [4.14, 4.53, 19.0], [-0.53, 8.3, 19.0], [0.84, 2.76, 19.55], [2.77, 6.53, 19.55], [-0.84, 12.3, 19.99], [-2.77, 8.54, 19.99], [-4.14, 10.53, 20.55], [0.53, 6.77, 20.55], [4.14, 6.77, 21.83], [-0.53, 10.53, 21.83], [0.84, 1.0, 22.38], [2.77, 4.77, 22.38], [-0.84, 14.06, 22.82], [-2.77, 10.29, 22.82], [-4.14, 8.3, 23.38], [0.53, 4.53, 23.38], [4.13, 4.54, 24.63], [-0.55, 8.3, 24.6], [0.83, 2.76, 25.26], [2.79, 6.53, 25.24], [-0.84, 12.3, 25.58], [-2.8, 8.49, 25.59], [-4.15, 10.59, 26.23], [0.52, 6.8, 26.17], [4.07, 6.91, 27.64], [-0.53, 10.58, 27.48], [-6.08, 8.64, 27.96], [2.54, 4.97, 27.84], [-0.92, 13.6, 28.2], [-2.72, 9.76, 28.14], [-4.1, 8.21, 29.33], [0.63, 4.69, 29.27], [-3.04, 4.56, 7.45], [-0.57, 0.8, 7.45], [0.92, 9.84, 8.55], [-4.52, 6.08, 8.54], [-1.1, 4.93, 8.85], [4.72, 8.69, 8.86], [3.15, 10.62, 9.12], [0.46, 14.38, 9.12], [-3.09, 6.82, 10.51], [-0.52, 3.06, 10.51], [0.83, 8.52, 11.13], [-4.43, 4.75, 11.13], [-0.83, 6.52, 11.46], [4.44, 10.29, 11.46], [3.08, 8.31, 12.1], [0.54, 12.08, 12.1], [-3.07, 4.53, 13.34], [-0.53, 0.76, 13.34], [0.84, 10.29, 13.89], [-4.44, 6.53, 13.89], [-0.84, 4.77, 14.33], [4.44, 8.54, 14.33], [3.07, 10.53, 14.89], [0.53, 14.3, 14.89], [-3.07, 6.77, 16.17], [-0.53, 3.0, 16.17], [0.84, 8.54, 16.72], [-4.44, 4.77, 16.72], [-0.84, 6.53, 17.16], [4.44, 10.29, 17.16], [3.07, 8.3, 17.72], [0.53, 12.06, 17.72], [-3.07, 4.53, 19.0], [-0.53, 0.76, 19.0], [0.84, 10.29, 19.55], [-4.44, 6.53, 19.55], [-0.84, 4.77, 19.99], [4.44, 8.54, 19.99], [3.07, 10.53, 20.55], [0.53, 14.3, 20.55], [-3.07, 6.77, 21.83], [-0.53, 3.0, 21.83], [0.84, 8.54, 22.38], [-4.44, 4.77, 22.38], [-0.84, 6.53, 22.82], [4.44, 10.29, 22.82], [3.07, 8.3, 23.38], [0.53, 12.06, 23.38], [-3.07, 4.55, 24.61], [-0.53, 0.79, 24.65], [0.83, 10.28, 25.2], [-4.46, 6.51, 25.24], [-0.83, 4.73, 25.61], [4.44, 8.52, 25.61], [3.09, 10.58, 26.19], [0.52, 14.36, 26.24], [-3.16, 6.76, 27.57], [-0.4, 3.08, 27.69], [1.05, 8.71, 27.72], [2.47, 12.38, 27.87], [-0.9, 6.12, 28.14], [4.54, 9.94, 28.19], [2.93, 8.49, 29.18], [0.49, 11.95, 29.23], [2.36, 9.99, 53.03], [-1.97, 3.97, 51.59], [-4.14, 4.72, 50.26], [4.52, 9.23, 50.27], [2.35, 9.99, 48.91], [-1.97, 3.96, 47.61], [2.36, 9.99, 45.16], [-1.97, 3.96, 43.83], [-4.14, 4.72, 42.47], [4.52, 9.23, 42.47], [2.36, 9.99, 41.11], [-1.97, 3.96, 39.78], [2.36, 9.99, 37.32], [-2.0, 3.99, 35.99], [-4.11, 4.7, 34.64], [4.46, 9.27, 34.67], [2.34, 9.95, 33.2], [-2.07, 3.92, 31.88], [-0.53, 0.96, 53.03], [2.36, 2.46, 51.59], [0.19, 3.21, 50.26], [-5.58, 7.73, 50.27], [-0.53, 0.95, 48.91], [-4.86, 9.99, 47.61], [-0.53, 0.95, 45.16], [-4.86, 9.99, 43.83], [0.19, 3.21, 42.47], [-5.58, 7.73, 42.47], [-0.53, 0.95, 41.11], [-4.86, 9.99, 39.78], [-0.53, 0.95, 37.32], [2.36, 2.48, 35.98], [0.15, 3.27, 34.67], [-5.54, 7.77, 34.73], [-0.54, 0.99, 33.47], [2.34, 2.51, 32.16], [0.91, 5.47, 53.03], [3.8, 6.98, 51.59], [1.63, 7.73, 50.26], [3.07, 4.72, 50.27], [0.91, 5.47, 48.91], [3.8, 6.97, 47.61], [0.91, 5.47, 45.16], [3.8, 6.98, 43.83], [1.63, 7.73, 42.47], [3.08, 4.72, 42.47], [0.91, 5.47, 41.11], [3.8, 6.97, 39.78], [0.91, 5.47, 37.32], [3.77, 6.97, 35.96], [1.6, 7.72, 34.59], [3.04, 4.72, 34.69], [0.87, 5.47, 33.17], [3.93, 6.84, 32.18], [-1.97, 11.5, 53.03], [0.91, 13.0, 51.59], [5.96, 6.23, 50.26], [0.19, 10.74, 50.27], [-1.98, 11.5, 48.91], [0.91, 13.0, 47.61], [-1.97, 11.49, 45.16], [0.91, 13.0, 43.83], [5.96, 6.22, 42.47], [0.19, 10.74, 42.47], [-1.97, 11.49, 41.11], [0.91, 13.0, 39.78], [-1.97, 11.49, 37.32], [0.95, 13.0, 35.97], [-1.24, 13.75, 34.77], [0.22, 10.67, 34.67], [-1.95, 11.47, 33.42], [0.9, 13.13, 32.29], [-3.41, 6.98, 53.03], [-0.53, 8.49, 51.59], [-2.7, 9.24, 50.26], [-1.25, 6.22, 50.27], [-3.42, 6.98, 48.91], [-0.53, 8.48, 47.61], [-3.41, 6.98, 45.16], [-0.53, 8.48, 43.83], [-2.7, 9.24, 42.47], [-1.25, 6.22, 42.47], [-3.41, 6.97, 41.11], [-0.53, 8.48, 39.78], [-3.41, 6.98, 37.32], [-0.51, 8.46, 36.02], [-2.65, 9.2, 34.68], [-1.25, 6.23, 34.61], [-3.39, 7.03, 33.22], [-0.55, 8.5, 31.76]], "relaxed_positions_A": [[4.18, 4.56, 7.45], [-0.57, 8.33, 7.45], [0.92, 2.31, 8.55], [2.69, 6.08, 8.54], [-1.1, 12.46, 8.85], [-2.5, 8.69, 8.86], [-4.06, 10.62, 9.12], [0.46, 6.85, 9.12], [4.13, 6.82, 10.51], [-0.52, 10.59, 10.51], [0.83, 0.99, 11.13], [2.78, 4.75, 11.13], [-0.83, 14.05, 11.46], [-2.77, 10.29, 11.46], [-4.14, 8.31, 12.1], [0.54, 4.55, 12.1], [4.14, 4.53, 13.34], [-0.53, 8.3, 13.34], [0.84, 2.76, 13.89], [2.77, 6.53, 13.89], [-0.84, 12.3, 14.33], [-2.77, 8.54, 14.33], [-4.14, 10.53, 14.89], [0.53, 6.77, 14.89], [4.14, 6.77, 16.17], [-0.53, 10.53, 16.17], [0.84, 1.0, 16.72], [2.77, 4.77, 16.72], [-0.84, 14.06, 17.16], [-2.77, 10.29, 17.16], [-4.14, 8.3, 17.72], [0.53, 4.53, 17.72], [4.14, 4.53, 19.0], [-0.53, 8.3, 19.0], [0.84, 2.76, 19.55], [2.77, 6.53, 19.55], [-0.84, 12.3, 19.99], [-2.77, 8.54, 19.99], [-4.14, 10.53, 20.55], [0.53, 6.77, 20.55], [4.14, 6.77, 21.83], [-0.53, 10.53, 21.83], [0.84, 1.0, 22.38], [2.77, 4.77, 22.38], [-0.84, 14.06, 22.82], [-2.77, 10.29, 22.82], [-4.14, 8.3, 23.38], [0.53, 4.53, 23.38], [4.14, 4.54, 24.63], [-0.56, 8.29, 24.6], [0.82, 2.75, 25.24], [2.79, 6.52, 25.23], [-0.83, 12.27, 25.62], [-2.8, 8.48, 25.64], [-4.16, 10.58, 26.21], [0.53, 6.8, 26.17], [4.07, 6.9, 27.64], [-0.54, 10.56, 27.5], [-6.09, 8.63, 27.95], [2.53, 4.95, 27.84], [-0.91, 13.65, 28.23], [-2.75, 9.82, 28.19], [-4.12, 8.22, 29.32], [0.63, 4.68, 29.28], [-3.04, 4.56, 7.45], [-0.57, 0.8, 7.45], [0.92, 9.84, 8.55], [-4.52, 6.08, 8.54], [-1.1, 4.93, 8.85], [4.72, 8.69, 8.86], [3.15, 10.62, 9.12], [0.46, 14.38, 9.12], [-3.09, 6.82, 10.51], [-0.52, 3.06, 10.51], [0.83, 8.52, 11.13], [-4.43, 4.75, 11.13], [-0.83, 6.52, 11.46], [4.44, 10.29, 11.46], [3.08, 8.31, 12.1], [0.54, 12.08, 12.1], [-3.07, 4.53, 13.34], [-0.53, 0.76, 13.34], [0.84, 10.29, 13.89], [-4.44, 6.53, 13.89], [-0.84, 4.77, 14.33], [4.44, 8.54, 14.33], [3.07, 10.53, 14.89], [0.53, 14.3, 14.89], [-3.07, 6.77, 16.17], [-0.53, 3.0, 16.17], [0.84, 8.54, 16.72], [-4.44, 4.77, 16.72], [-0.84, 6.53, 17.16], [4.44, 10.29, 17.16], [3.07, 8.3, 17.72], [0.53, 12.06, 17.72], [-3.07, 4.53, 19.0], [-0.53, 0.76, 19.0], [0.84, 10.29, 19.55], [-4.44, 6.53, 19.55], [-0.84, 4.77, 19.99], [4.44, 8.54, 19.99], [3.07, 10.53, 20.55], [0.53, 14.3, 20.55], [-3.07, 6.77, 21.83], [-0.53, 3.0, 21.83], [0.84, 8.54, 22.38], [-4.44, 4.77, 22.38], [-0.84, 6.53, 22.82], [4.44, 10.29, 22.82], [3.07, 8.3, 23.38], [0.53, 12.06, 23.38], [-3.05, 4.54, 24.61], [-0.54, 0.78, 24.65], [0.82, 10.27, 25.21], [-4.44, 6.5, 25.23], [-0.83, 4.72, 25.66], [4.44, 8.51, 25.66], [3.08, 10.57, 26.18], [0.54, 14.34, 26.22], [-3.15, 6.76, 27.58], [-0.41, 3.08, 27.7], [1.07, 8.69, 27.75], [2.46, 12.37, 27.86], [-0.88, 6.19, 28.2], [4.52, 10.02, 28.25], [2.96, 8.47, 29.19], [0.49, 11.96, 29.22], [2.36, 10.0, 53.1], [-1.97, 3.98, 51.65], [-4.14, 4.73, 50.32], [4.52, 9.24, 50.33], [2.36, 10.0, 48.97], [-1.97, 3.97, 47.68], [2.36, 10.0, 45.22], [-1.97, 3.97, 43.89], [-4.14, 4.73, 42.53], [4.53, 9.24, 42.53], [2.36, 9.99, 41.17], [-1.97, 3.97, 39.84], [2.36, 10.0, 37.38], [-1.99, 3.99, 36.08], [-4.09, 4.71, 34.69], [4.48, 9.28, 34.72], [2.34, 9.96, 33.3], [-2.09, 3.92, 31.82], [-0.52, 0.96, 53.1], [2.36, 2.47, 51.65], [0.19, 3.22, 50.32], [-5.58, 7.74, 50.33], [-0.53, 0.96, 48.97], [-4.85, 10.0, 47.68], [-0.52, 0.96, 45.22], [-4.85, 10.0, 43.89], [0.19, 3.22, 42.53], [-5.57, 7.74, 42.53], [-0.52, 0.96, 41.17], [-4.85, 10.0, 39.84], [-0.52, 0.96, 37.38], [2.36, 2.48, 36.05], [0.15, 3.28, 34.71], [-5.53, 7.78, 34.76], [-0.54, 1.0, 33.49], [2.34, 2.52, 32.14], [0.92, 5.48, 53.1], [3.8, 6.99, 51.65], [1.64, 7.74, 50.32], [3.08, 4.72, 50.33], [0.91, 5.48, 48.97], [3.8, 6.98, 47.68], [0.92, 5.48, 45.22], [3.8, 6.98, 43.89], [1.64, 7.74, 42.53], [3.08, 4.72, 42.53], [0.92, 5.48, 41.17], [3.8, 6.98, 39.84], [0.92, 5.48, 37.38], [3.78, 6.97, 36.03], [1.59, 7.73, 34.65], [3.05, 4.72, 34.73], [0.87, 5.48, 33.26], [3.93, 6.84, 32.16], [-1.97, 11.51, 53.1], [0.92, 13.01, 51.65], [5.96, 6.23, 50.32], [0.19, 10.75, 50.33], [-1.97, 11.5, 48.97], [0.92, 13.01, 47.68], [-1.97, 11.5, 45.22], [0.92, 13.01, 43.89], [5.97, 6.23, 42.53], [0.2, 10.75, 42.53], [-1.97, 11.5, 41.17], [0.92, 13.01, 39.84], [-1.97, 11.5, 37.38], [0.95, 13.01, 36.03], [-1.24, 13.76, 34.8], [0.22, 10.67, 34.72], [-1.95, 11.46, 33.46], [0.92, 13.14, 32.3], [-3.41, 6.99, 53.1], [-0.53, 8.49, 51.65], [-2.69, 9.25, 50.32], [-1.25, 6.23, 50.33], [-3.41, 6.99, 48.97], [-0.53, 8.49, 47.68], [-3.41, 6.98, 45.22], [-0.53, 8.49, 43.89], [-2.69, 9.24, 42.53], [-1.25, 6.23, 42.53], [-3.41, 6.98, 41.17], [-0.53, 8.49, 39.84], [-3.41, 6.98, 37.38], [-0.51, 8.47, 36.11], [-2.64, 9.21, 34.72], [-1.24, 6.24, 34.67], [-3.37, 7.02, 33.32], [-0.53, 8.5, 31.71]], "largest_force_eV_per_A": 0.038}, "notes_on_the_results": {"warnings": ["The comparison with measurements had no search of the whole zone, and took every spin–orbit shift from r²SCAN, so it doesn't test how the edges of ZnAs are found here."]}, "run_times": ["structure search with the learned potential PET-MAD and D3 (218 atoms): 272 s on 16 vCPUs (Intel Xeon).", "r²SCAN+rVV10 potentials and edges of a bulk crystal in our DFT code, 2 runs (6 to 16 atoms): 5 to 7 s each on 16 vCPUs (AMD EPYC, Intel Xeon).", "HSE06 band edges of a bulk crystal in our DFT code, 2 runs (6 to 16 atoms): 8 to 13 s each on 16 vCPUs (AMD EPYC).", "r²SCAN+rVV10 relaxation of a slab in our DFT code, 3 runs (90 to 218 atoms): 85 to 2,179 s each on 16 vCPUs (Intel Xeon).", "r²SCAN+rVV10 single point of a slab in our DFT code, 3 runs (90 to 218 atoms): 64 to 379 s each on 16 vCPUs (Intel Xeon).", "HSE06 band edges of ZnAs, at listed points and over the zone, in our DFT code (16 atoms): 15 s on 16 vCPUs (AMD EPYC).", "HSE06 band edges of BaHI, at listed points and over the zone, in our DFT code (6 atoms): 12 s on 16 vCPUs (AMD EPYC)."]}